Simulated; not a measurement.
{"film": "amorphous In–Ga–Zn oxide (In:Ga:Zn = 1:1:2)", "defect": "one added O", "series": "Added O atoms in amorphous In–Ga–Zn oxide (In:Ga:Zn = 1:1:2), from site to site", "method": "Plane-wave PAW DFT in our DFT code, at the one k-point (¼, ¼, ¼) and at the film's own fixed lattice. r²SCAN found the structures, with the middle of a smooth cutoff at 330 eV in the searches and then at 540 eV. HSE06, DD-PBE0 and HISS are single points at those structures, at 510 eV. DD-PBE0 has 1/ε∞ = 0.28 of exact exchange, by the film's calculated ε∞, and HISS is a double range-separated hybrid. An even number of electrons was relaxed without spin, and then tested for a lower magnetic state in r²SCAN, but in the hybrids only at a peroxide's saddles with a narrow gap. \"HSE06, relaxed\" is no single point, but has each structure converged again in HSE06. At each charge DFT relaxed starting structures about the site. Where a first round of those gave a form of the wanted sort, with an even number of electrons, a learned potential proposed more. The lowest form of that sort was taken, which needn't be the lowest in the cell. Where hops were searched, it then settled, step by step, into any lower minimum that it reaches with its charge kept, either over less than 0.2 eV or, if that minimum is no hop away, by a way no higher than its lowest hop. The film wasn't annealed about it. At −2 the added O is an oxide ion like the rest, and is taken to be the one that is left over when all O are matched to the perfect film's sites by the least movement. At 0 two O are bonded, as a peroxide. The first starts lay within about 3.5 Å of the chosen O, and were followed wherever they relaxed to. The charge −1, which has one hole within 4.2 Å of the added O, was searched from their forms. A single hole counts as trapped if two atoms have at least 0.45 of its spin in r²SCAN, by Hirshfeld's moments. r²SCAN tends to spread a hole, and to distort the film too little about it. It may find none where a hybrid would, and the hybrids' single points may bind one too weakly. That, or a missed form, would make the correlation energy U too low. So a hole was also relaxed in HSE06 directly, with the metals pushed back from one O near the defect, and the spin set there. It began from r²SCAN's lowest minimum, or from the form with no hole, and r²SCAN's starts may include its result. In \"HSE06, relaxed\", levels and comparisons between sites take the lower of the two forms, unless that hole went over 4.2 Å away. Where it's over 0.1 eV the lower, those comparisons leave out the other methods' values that involve this charge, as a film's means always do. They leave out those values in every method where HSE06's hole didn't stay at the defect, and r²SCAN's lies over 0.2 eV above one that spread or went elsewhere. A hop moves the defect by over 1.5 Å, or changes which anions are bonded to each other. It keeps its charge all the way, and in r²SCAN has a barrier back of at least 0.15 eV. Ways on which the charge leaves for a band weren't aimed at, and don't count. An oxide ion often moves by pushing on the next, so any O within 3 Å of it may make that move. But where the spare's own place moves no more than 1.5 Å, it's called a rearrangement, and isn't ranked among the ion's hops. A peroxide's paths were searched without spin, so a lower one on which its two holes part would be missed. A hop's barrier is r²SCAN's highest saddle over the start, with no zero-point energy or correction for images. Where it has several, those within 0.1 eV of that one were tested too, and some lower ones, as where its prefactor is large. So was every saddle at which a peroxide's bond is over 1.6 Å long, or shared with a third O, as the hybrids raise those. Its rate adds the waiting time over any of them that lengthens the wait by a quarter or more in some method. An untested one may still be the slowest. A rate is along that one way, and counts no time in any minimum but the start. A hop's end may fall further. A single hop may be undone, so these aren't the activation energies of diffusion. Climbing-image nudged elastic bands (NEBs) ran towards the likeliest neighbouring minima. A saddle was sought at each hump, and any that converged was relaxed down both sides, until saddles, or NEBs with no hump, joined the two ends, or a few rounds had run. The lowest hops found are given, with each sort of end in turn. Rates are from harmonic transition-state theory with quantum modes and no thermal expansion, times Skodje and Truhlar's tunnelling factor for a parabolic barrier. A prefactor is one saddle's rate divided by exp(−barrier/kT), so it includes the zero-point energy, which the barrier leaves out. Every method's rate has r²SCAN's prefactor, in which any other mode within 15 cm⁻¹ of zero counts as 15. The modes are the whole cell's, at the lower cutoff. Structures and charges are r²SCAN's. A way that was still unjoined after a few rounds of NEBs was dropped, unless those put it under every joined hop, in which case more were run. In, Ga and Zn count as bonded to O, F or N within 2.65, 2.35 and 2.5 Å, and to Cl within 0.35 more. Two anions are bonded within 2.1 Å, or 2.3 with Cl. A metal's count of O leaves out an added O₂. Its bond to O is broken or made if it passes that length by 0.15 Å on both sides.", "film's_making": "The film is modelled by 8 cubic, periodic and stoichiometric cells of 162 atoms, with no surface and no hydrogen of their own. A learned potential cooled each from a melt, at 30 K/ps from 1,900 to 700 K, at no pressure. Most compositions were cooled more slowly, but those like this one then tend to crystallise. r²SCAN relaxed the cells to zero pressure, though a cube keeps a shear stress of about 1 GPa, and aged them: it put a vacancy (neutral, and +2) or a proton at each O, or a hydride beside each metal atom, relaxed, undid that and relaxed again, and kept any form that was over 0.04 eV lower with no O–O or metal–metal bond. A wider search can still find lower ones. A sputtered or ALD film isn't made so, and its structure may differ.", "known_errors": "At 14 sites of seven such defects in two compositions, r²SCAN's search was repeated with about twice the starts and paths. Two, of F and Cl in an O's place, found lower starts and hadn't ended. Of the others' 14 lowest barriers, eight stayed within 0.05 eV, and six fell, by 3 to 23%, so a lower hop is often missed. Converged again in cells four times as large, in r²SCAN at the lower cutoff, 13 barriers moved by 0.06 eV (root mean square; 4% of their mean), and one of them by about 20%. Another, which moves 26 atoms, didn't converge there. At the same structures, 94 r²SCAN barriers, none of them O₂'s, differed in VASP by 0.05 eV (root mean square; 4% of their mean), and the oxide ion's by 9%. Against the RPA at the same structures, 131 barriers of F, Cl, N₂ and the oxide ion differed by 8% in r²SCAN, 4% in HSE06, 5% in DD-PBE0 and 14% in HISS (root mean squares, over their mean of 1.3 eV). But 31 of a peroxide were on average 5% under the RPA's in r²SCAN, and 28% over it in HSE06, 33% in DD-PBE0 and 55% in HISS. These defects' prefactors weren't tested, and nor was the harmonic approximation.", "lab_check": "We know of no measured barrier or rate that is surely this defect's, so these values are unchecked.", "cell": {"atoms": "In18 Ga18 Zn36 O90", "side_Å": 12.79, "film's_density_g/cm³": 5.67}, "site": "cell 2, site 115, an O that was chosen at random, apart from its cell's others", "charges": [{"charge": "−2", "start": {"it_is": "an oxide ion", "its_anions": [{"atom": "O", "its_metals_(and_how_many_O_each_has)": "Zn at 1.90 Å (4 O), Zn at 1.95 Å (4 O), Zn at 2.00 Å (4 O), In at 2.27 Å (6 O)", "Bader_charge_e": -1.31}]}, "other_charges'_lowest_forms,_with_electrons_at_the_conduction_edge": {"0": {"away_Å": 2.1, "over_this_start,_with_that_move_but_no_barrier_eV": {"r²SCAN": 1.79, "HSE06": 2.19, "DD-PBE0": 3.06, "HISS": 3.17, "HSE06, relaxed": 2.25}}, "−1": {"away_Å": 1.3, "over_this_start,_with_that_move_but_no_barrier_eV": {"r²SCAN": 0.84, "HSE06": 1.5, "DD-PBE0": 1.99, "HISS": 2.23, "HSE06, relaxed": 1.37}}}, "search": "22 relaxations at neighbouring places, 23 NEBs and 20 saddles, some of which may be the same", "hops": [{"hop": "the spare oxide ion moves on", "the_spare's_place_moves,_whichever_O_takes_it,_by_Å": 1.82, "saddles_on_the_way": 3, "film's_change": {"furthest_move": "O by 1.82 Å", "move_over_0.5_Å": "5 O, 4 Zn and 1 In", "bonds_broken": "2 In–O and 4 Zn–O", "bonds_made": "1 In–O, 1 Ga–O and 5 Zn–O"}, "saddle": {"its_unstable_mode_moves_most": "O", "moving_O's_metals": "Zn at 1.91 Å (4 O), Zn at 1.92 Å (4 O), Zn at 1.96 Å (4 O)", "atoms_within_3.5_Å_of_the_moving_O_xyz": "O 0.00 0.00 0.00; Zn 0.74 1.39 1.08; Zn -0.53 -0.43 -1.79; Zn -1.31 -0.61 1.33; O -0.93 1.05 2.46; Zn 2.63 -1.09 0.45; O 2.42 0.51 1.69; O -2.49 -1.78 0.29; O -0.64 -2.37 -2.14; O -2.29 0.52 -2.40; In -2.75 1.83 -0.92; O 0.32 0.31 -3.41", "imaginary_wavenumber_cm⁻¹": 54}, "end": {"it_is": "an oxide ion", "its_anions": [{"atom": "O", "its_metals_(and_how_many_O_each_has)": "Zn at 1.96 Å (4 O), Zn at 2.02 Å (4 O), Zn at 2.04 Å (4 O), Ga at 2.16 Å (5 O)", "Bader_charge_e": -1.31}]}, "end_over_the_start_eV": {"r²SCAN": 0.2, "HSE06": 0.26, "DD-PBE0": 0.28, "HISS": 0.38, "HSE06, relaxed": 0.25}, "barrier_eV": {"r²SCAN": 0.41, "HSE06": 0.47, "DD-PBE0": 0.51, "HISS": 0.66, "HSE06, relaxed": 0.47}, "barrier's_range_across_methods": {"eV": 0.25, "percent_of_their_mean": 50}, "zero-point_change_eV": -0.06, "rates": {"100 °C": {"prefactor_THz": 23.0, "log10_of_the_rate_per_second": {"r²SCAN": 7.8, "HSE06": 7.0, "DD-PBE0": 6.5, "HISS": 4.5, "HSE06, relaxed": 7.0}, "range_in_decades": 3.4}, "250 °C": {"prefactor_THz": 18.0, "log10_of_the_rate_per_second": {"r²SCAN": 9.3, "HSE06": 8.7, "DD-PBE0": 8.4, "HISS": 6.9, "HSE06, relaxed": 8.7}, "range_in_decades": 2.4}, "400 °C": {"prefactor_THz": 16.0, "log10_of_the_rate_per_second": {"r²SCAN": 10.1, "HSE06": 9.7, "DD-PBE0": 9.4, "HISS": 8.3, "HSE06, relaxed": 9.7}, "range_in_decades": 1.9}}}, {"hop": "the spare oxide ion moves on", "the_spare's_place_moves,_whichever_O_takes_it,_by_Å": 2.63, "saddles_on_the_way": 1, "film's_change": {"furthest_move": "O by 2.63 Å", "move_over_0.5_Å": "2 O, 2 Zn and 1 Ga", "bonds_broken": "1 In–O and 3 Zn–O", "bonds_made": "1 Ga–O and 5 Zn–O"}, "saddle": {"its_unstable_mode_moves_most": "O", "moving_O's_metals": "Zn at 1.92 Å (4 O), Zn at 1.94 Å (4 O), Zn at 2.00 Å (4 O)", "atoms_within_3.5_Å_of_the_moving_O_xyz": "O 0.00 0.00 0.00; Zn -1.67 0.84 0.46; Zn 0.07 -1.55 1.17; Zn 1.99 0.01 -0.20; O 1.84 -0.85 1.62; O -1.25 2.20 -0.95; Zn 0.11 2.71 0.43; Zn 0.38 -1.85 -2.09; Zn -1.28 0.88 -2.40; O 2.02 -1.75 -1.07; O 1.71 2.10 1.31; O -1.20 -2.81 0.40; O -1.27 -1.01 -2.64; O -2.95 -0.48 0.90; O -1.55 2.37 1.85", "imaginary_wavenumber_cm⁻¹": 35}, "end": {"it_is": "an oxide ion", "its_anions": [{"atom": "O", "its_metals_(and_how_many_O_each_has)": "Zn at 1.92 Å (3 O), Zn at 2.00 Å (5 O), Zn at 2.03 Å (5 O), Zn at 2.04 Å (4 O)", "Bader_charge_e": -1.27}]}, "end_over_the_start_eV": {"r²SCAN": 0.42, "HSE06": 0.42, "DD-PBE0": 0.45, "HISS": 0.58, "HSE06, relaxed": 0.41}, "barrier_eV": {"r²SCAN": 0.62, "HSE06": 0.66, "DD-PBE0": 0.7, "HISS": 0.84}, "barrier's_range_across_methods": {"eV": 0.22, "percent_of_their_mean": 31}, "zero-point_change_eV": -0.08, "rates": {"100 °C": {"prefactor_THz": 250.0, "log10_of_the_rate_per_second": {"r²SCAN": 6.0, "HSE06": 5.5, "DD-PBE0": 5.0, "HISS": 3.1}, "range_in_decades": 3.0}, "250 °C": {"prefactor_THz": 190.0, "log10_of_the_rate_per_second": {"r²SCAN": 8.3, "HSE06": 7.9, "DD-PBE0": 7.6, "HISS": 6.2}, "range_in_decades": 2.1}, "400 °C": {"prefactor_THz": 170.0, "log10_of_the_rate_per_second": {"r²SCAN": 9.6, "HSE06": 9.3, "DD-PBE0": 9.0, "HISS": 8.0}, "range_in_decades": 1.6}}, "notes": ["At the saddle, a run in relaxed HSE06 failed."]}], "barriers_of_the_other_hops_that_were_found,_in_r²SCAN_at_the_lower_cutoff_eV": [1.5]}, {"charge": "0", "start": {"it_is": "a peroxide ion", "bonds": ["O–O at 1.512 Å"], "its_anions": [{"atom": "O", "its_metals_(and_how_many_O_each_has)": "Ga at 1.94 Å (4 O), Zn at 1.98 Å (4 O), Zn at 2.24 Å (4 O)", "Bader_charge_e": -0.77}, {"atom": "O", "its_metals_(and_how_many_O_each_has)": "Zn at 2.09 Å (4 O), Zn at 2.22 Å (4 O)", "Bader_charge_e": -0.68}]}, "other_charges'_lowest_forms,_with_electrons_at_the_conduction_edge": {"−1": {"away_Å": 1.0, "over_this_start,_with_that_move_but_no_barrier_eV": {"r²SCAN": -0.95, "HSE06": -0.69, "DD-PBE0": -1.06, "HISS": -0.94, "HSE06, relaxed": -0.87}}, "−2": {"away_Å": 2.1, "over_this_start,_with_that_move_but_no_barrier_eV": {"r²SCAN": -1.79, "HSE06": -2.19, "DD-PBE0": -3.06, "HISS": -3.17, "HSE06, relaxed": -2.25}}}, "search": "36 relaxations at neighbouring places, 17 NEBs and 21 saddles, some of which may be the same", "hops": [{"hop": "the O–O bond passes to another pair of O", "saddles_on_the_way": 1, "film's_change": {"furthest_move": "O by 1.71 Å", "move_over_0.5_Å": "1 O and 1 Zn", "bonds_broken": "1 Zn–O", "bonds_made": "2 In–O and 1 Zn–O"}, "saddle": {"its_unstable_mode_moves_most": "O", "bonds": ["O–O at 2.021 Å", "O–O at 1.988 Å"], "its_anions": [{"atom": "O", "its_metals_(and_how_many_O_each_has)": "Zn at 2.06 Å (5 O), In at 2.17 Å (6 O), In at 2.24 Å (6 O)", "Bader_charge_e": -1.04}, {"atom": "O", "its_metals_(and_how_many_O_each_has)": "Ga at 1.89 Å (4 O), Zn at 1.90 Å (4 O), Zn at 2.11 Å (4 O)", "Bader_charge_e": -1.06}, {"atom": "O", "its_metals_(and_how_many_O_each_has)": "Zn at 2.04 Å (4 O), Zn at 2.11 Å (4 O), In at 2.52 Å (6 O)", "Bader_charge_e": -0.69}], "moving_O's_metals": "Zn at 2.04 Å (4 O), Zn at 2.11 Å (4 O), In at 2.52 Å (6 O)", "atoms_within_3.5_Å_of_the_moving_O_xyz": "O 0.00 0.00 0.00; O -0.75 0.33 -1.81; O 0.25 -0.46 1.95; Zn -1.80 0.45 0.84; Zn 1.76 -0.65 -0.96; In -0.03 -2.35 0.91; O -1.44 -2.27 -0.61; O -1.00 2.02 1.64; Ga -0.85 -1.52 -2.19; O 2.06 -1.82 0.62; Zn -0.14 2.09 -2.17; Zn 0.69 2.75 1.06; O 0.97 -1.87 -2.22; O 2.34 1.75 1.55; O -3.34 0.39 -0.34; Zn 0.10 1.16 3.21; In 2.46 -0.57 2.30; O 0.62 3.30 -0.80", "imaginary_wavenumber_cm⁻¹": 328}, "end": {"it_is": "a peroxide ion", "bonds": ["O–O at 1.481 Å"], "its_anions": [{"atom": "O", "its_metals_(and_how_many_O_each_has)": "Zn at 2.05 Å (5 O), Zn at 2.15 Å (4 O), In at 2.24 Å (6 O)", "Bader_charge_e": -0.74}, {"atom": "O", "its_metals_(and_how_many_O_each_has)": "Zn at 1.95 Å (4 O), In at 2.11 Å (5 O)", "Bader_charge_e": -0.67}]}, "end_over_the_start_eV": {"r²SCAN": 0.15, "HSE06": 0.13, "DD-PBE0": 0.12, "HISS": 0.04, "HSE06, relaxed": 0.12}, "barrier_eV": {"r²SCAN": 0.94, "HSE06": 1.43, "DD-PBE0": 1.52, "HISS": 1.79, "HSE06, relaxed": 1.41}, "barrier's_range_across_methods": {"eV": 0.85, "percent_of_their_mean": 60}, "zero-point_change_eV": -0.06, "rates": {"100 °C": {"prefactor_THz": 62.0, "log10_of_the_rate_per_second": {"r²SCAN": 1.1, "HSE06": -5.5, "DD-PBE0": -6.8, "HISS": -10.4, "HSE06, relaxed": -5.3}, "range_in_decades": 11.5}, "250 °C": {"prefactor_THz": 48.0, "log10_of_the_rate_per_second": {"r²SCAN": 4.6, "HSE06": -0.1, "DD-PBE0": -1.0, "HISS": -3.6, "HSE06, relaxed": 0.1}, "range_in_decades": 8.2}, "400 °C": {"prefactor_THz": 43.0, "log10_of_the_rate_per_second": {"r²SCAN": 6.6, "HSE06": 2.9, "DD-PBE0": 2.2, "HISS": 0.2, "HSE06, relaxed": 3.1}, "range_in_decades": 6.4}}, "notes": ["At the saddle, in HISS, it's at least partly spin-polarised, though the structure was found without spin."]}], "barriers_of_the_other_hops_that_were_found,_in_r²SCAN_at_the_lower_cutoff_eV": [1.21, 1.28, 1.47], "notes": ["r²SCAN's search found a way at about 0.81 eV on which its charge or spin doesn't stay in place, and which isn't counted.", "In r²SCAN, HSE06, DD-PBE0, HISS and relaxed HSE06, another charge's lowest form lies under the top of every hop that was found, so it may sooner change its charge in a film that has free electrons. Doing so in place may take more."]}], "note_on_the_runs": "A run of rough relaxations has up to four, with the time of all and the steps of the longest.", "run_times": ["rough r²SCAN relaxations of a search, in our DFT code, 15 runs (163 atoms): 217 to 1,339 s each on 4 vCPUs (AMD EPYC, AMD EPYC 9755, Intel Xeon).", "rough r²SCAN bands, with their saddles and descents, in our DFT code, 40 runs (163 atoms): 306 to 4,342 s each on 4 vCPUs (AMD EPYC, AMD EPYC 9755, Intel Xeon).", "r²SCAN saddle search and single point, in our DFT code, 3 runs (163 atoms): 276 to 433 s each on 8 vCPUs (AMD EPYC, AMD EPYC 9755).", "single points in HSE06, DD-PBE0, HISS, with the search for lower states, in our DFT code, 5 runs (163 atoms): 609 to 1,730 s each on 16 vCPUs (AMD EPYC, Intel Xeon, Intel Xeon 6975P-C).", "HSE06 saddle search and single point, in our DFT code, 2 runs (163 atoms): 636 to 1,209 s each on 16 vCPUs (AMD EPYC, Intel Xeon 6975P-C).", "r²SCAN relaxation and single point, in our DFT code, 3 runs (163 atoms): 189 to 283 s each on 8 vCPUs (AMD EPYC, AMD EPYC 9755).", "HSE06 relaxation and single point, in our DFT code, 3 runs (163 atoms): 356 to 614 s each on 16 vCPUs (AMD EPYC, Intel Xeon 6975P-C).", "the whole cell's rough r²SCAN force constants, by finite differences, in our DFT code, 4 runs (163 atoms): 166 to 202 s each on one H100.", "the whole cell's rough r²SCAN force constants, by finite differences, in our DFT code (163 atoms): 17,751 s on 4 vCPUs (Intel Xeon).", "single points in HSE06, DD-PBE0, HISS, with the search for lower states, in our DFT code (163 atoms): 4,963 s on 32 vCPUs (AMD EPYC)."]}